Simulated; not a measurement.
{"formula": "Ba3VS5", "space_group": "Pnma", "property": "magnetic ground state among collinear orders", "method": {"name": "r²SCAN+rVV10", "program": "dft", "known_error": "On insulators without a U in our tests, it told rightly whether a magnet has a net moment or is an antiferromagnet in 124 of 135, missed measured ordered moments by 0.4 μB on average, and gave an order to 9 of 22 that really have none. Its competing phases and elements may have used any of our builds. Put on one zero, their energies agreed within 0.13 meV per atom in nine of ten, but about one magnetic run in fifty ended in another state."}, "notes": ["The moments are spins alone, and a site's is that within a sphere whose radius is about 0.4 of its atom's shortest bond.", "Without a U, the gap in r²SCAN+rVV10 of a compound with moments on an open d shell can be several times too narrow."], "caution": "Some of these results are doubtful; see the notes after them.", "values": {"magnetic_order": "antiferromagnetic", "kind_of_order_is_decided_in_this_method": true, "net_moment_μB_per_formula_unit": 0.0, "site_moments_μB": {"V": [0.83, -0.83]}, "list_of_orders": [{"order": "the ground state's order (spins opposed in all of the V–V pairs at 6.06 Å and none at 6.24 Å)", "energy_meV_per_magnetic_atom": -4.1}, {"order": "spins opposed in all of the V–V pairs at 6.06 Å and half at 6.24 Å", "energy_meV_per_magnetic_atom": -3.6}, {"order": "spins opposed in half of the V–V pairs at 6.06 Å and none at 6.24 Å", "energy_meV_per_magnetic_atom": -3.3}, {"order": "spins opposed in all of the V–V pairs at 6.06 Å and all at 6.24 Å", "energy_meV_per_magnetic_atom": -3.0}, {"order": "parallel spins", "energy_meV_per_magnetic_atom": 0}]}, "structure": {"cell": {"a": 11.946, "b": 9.568, "c": 8.63}, "sites": [["Ba", "4c", 0.0216, 0.25, 0.1078], ["Ba", "8d", 0.1817, 0.0205, 0.587], ["V", "4c", 0.4048, 0.25, 0.8088], ["S", "4c", 0.2247, 0.25, 0.8633], ["S", "4c", 0.2646, 0.25, 0.3215], ["S", "4c", 0.4929, 0.25, 0.0281], ["S", "8d", 0.0526, 0.559, 0.1841]], "relaxed_in": "r²SCAN+rVV10", "starting_structure": "a guess, made by putting other elements into another crystal's structure, and relaxing or resizing it with learned potentials"}, "ground_state": {"method": "r²SCAN+rVV10", "program": "dft", "energy_above_hull_meV_per_atom": 0}, "notes_on_the_results": {"notes": ["By their coarse meshes of k-points, the list's energies can be several meV off.", "Spins are opposed in all of the V–V pairs at 6.06 Å and in none at 6.24 Å. The spins form (100) layers 2.3 to 3.7 Å apart, two up and two down. With its spins parallel, the net moment is 1.00 μB per formula unit, which counts the spin outside the spheres too.", "This is the lowest state found from ten collinear starts. The list's distances and energies, per V, are from rougher runs with fewer k-points, on the structure relaxed from parallel spins. With the full k-points, and relaxed only where that promised a gain, this state lies 4.1 meV per V below parallel spins. Relaxing this order promised next to no gain, so its structure is the one to which the parallel start relaxed. The list leaves out further states, from −1.7 up."]}}